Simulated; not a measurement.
{"formula": "LaAuGa3", "space_group": "I-4m2", "property": "orbital make-up of the electronic states", "method": {"name": "r²SCAN, with Löwdin's projections of the states", "program": "our DFT code", "known_error": "In our tests on 61 crystals, our DFT code and VASP agreed within 0.05 eV on a centre and 1 point on a share nine times in ten, but another choice of orbitals often changes a share by 10 to 60% of itself, and typically moves a centre by 0.1 eV, or by 0.3 for an early metal's d and 0.7 for a metal's p."}, "notes": ["Our DFT code projects the states on free atoms' orbitals, made orthogonal by Löwdin's method, and our own script averages over energy, so counts and shares are approximate.", "A shell's centre is the mean energy of the middle 80% of its filled states, over all its element's atoms, and its marks are the means around their 10% and 90% points. Its count includes its share of the bonds, so a formally empty shell has one too.", "Energies are from the Fermi level, and states are counted down to −12 eV, or −17 for La 5d, Ga 4s and Ga 4p. A shell may have gaps between its marks, so its centre is a mean and needn't be a level. Weight in a distant band can pull a mark far out, and the centre too.", "Densities of states are of both spins, and are converged to about 5%, except beside narrow peaks and in dips. Those at the Fermi level are averaged over about 0.1 eV, so beside a steep edge they take in its tail.", "The rest of the states lies in shells that aren't named, such as most elements' outer s, or in no orbital, as between the atoms. Most metals' empty p shells aren't projected on, so their neighbours' counts and shares take in part of that weight.", "The d shell of La is wide enough to take in part of the neighbours' states, so its weight in the filled states and at the Fermi level can be too high.", "The f shell of La is empty in the free atom, so its count is mixed in from other states, and its weight in the filled states and at the Fermi level depends much on the projection.", "These states are calculated without spin–orbit coupling, which would split Au 5d."], "values": {"filled_shells": {"La 5d": {"electrons_per_atom": 2.1, "centre_eV": -2.45, "lower_mark_eV": -7.3, "upper_mark_eV": -0.4}, "La 4f": {"electrons_per_atom": 0.2, "centre_eV": -1.75, "lower_mark_eV": -5.4, "upper_mark_eV": -0.2}, "Au 5d": {"electrons_per_atom": 9.5, "centre_eV": -5.13, "lower_mark_eV": -6.3, "upper_mark_eV": -3.5}, "Ga 4s": {"electrons_per_atom": 1.0, "centre_eV": -6.95, "lower_mark_eV": -9.7, "upper_mark_eV": -2.3}, "Ga 4p": {"electrons_per_atom": 2.2, "centre_eV": -3.39, "lower_mark_eV": -7.9, "upper_mark_eV": -0.8}}, "states_at_the_fermi_level_per_eV_per_atom": 0.27, "mean_states_per_eV_per_atom_in_ranges_from_the_fermi_level": {"−1.5 to 0 eV": 0.45, "−0.3 to 0 eV": 0.3, "0 to 0.3 eV": 0.22, "0 to 1.5 eV": 0.37}, "shares_at_the_fermi_level_percent": {"Ga 4p": 42, "La 5d": 33, "La 4f": 6, "Ga 4s": 6, "Au 5d": 5, "the rest": 8}, "states_at_the_fermi_level_per_eV_per_atom_of_its_element": {"La 5d": 0.45, "La 4f": 0.084, "Au 5d": 0.07, "Ga 4s": 0.026, "Ga 4p": 0.19}}, "structure": {"cell": {"a": 4.342, "c": 10.769}, "sites": [["La", "2a", 0, 0, 0], ["Au", "2c", 0, 0.5, 0.25], ["Ga", "2d", 0, 0.5, 0.75], ["Ga", "4e", 0, 0, 0.3845]], "relaxed_in": "r²SCAN", "starting_structure": "a guess, made by putting other elements into another crystal's structure, and relaxing or resizing it with learned potentials"}, "ground_state": {"method": "r²SCAN", "program": "our DFT code", "energy_above_hull_meV_per_atom": 27, "magnetic_order": "none"}, "notes_on_the_results": {"notes": ["Within 1.5 eV of the Fermi level the density of states, per eV and atom and averaged over about 0.1 eV, is highest (0.78) at the upper end of that range. Within 1.5 eV of the Fermi level it is lowest (0.20) at +0.25 eV.", "The remaining notes are on the crystal's structure and ground state.", "The crystal lies 27 meV per atom above another structure of this formula, one built by analogy with a form of PrAuGa₃, in space group I4mm."]}, "run_times": {"this_property": ["Our DFT code, r²SCAN single point with density of states (5 atoms, 9×9×9 k-mesh, 16×16×16 k-mesh for the density of states): 92 s on 4 vCPUs (Intel Xeon)."]}}